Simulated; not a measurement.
{"formula": "Hf3Ti2Sn3", "space_group": "P6_3/mcm", "property": "Bader charges", "method": {"name": "r²SCAN, with Bader's analysis of the density", "program": "our DFT code", "known_error": "In our tests on over 100 crystals, our DFT code's and VASP's mean charges of an element differed by 0.01 e in the median, and by about 0.3 e at most, in perchlorates, where our DFT code's match a calculation with all the electrons."}, "notes": ["A Bader charge is not an oxidation state: in a salt it's usually smaller, and in an alloy it also counts how the atoms share the space.", "Our own script averages the atoms' charges, and gives any maximum of the density on a bond between two like atoms of a non-metal or metalloid to those atoms.", "Electrons between the atoms, as in an electride, count as an atom's unless the density has a maximum there.", "The values leave out spin–orbit coupling."], "structure": {"cell": {"a": 8.252, "c": 5.533}, "sites": [["Hf", "6g", 0.2398, 0, 0.25], ["Ti", "4d", "1/3", "2/3", 0], ["Sn", "6g", 0.5996, 0, 0.25]], "relaxed_in": "r²SCAN", "starting_structure": "a guess, made by putting other elements into another crystal's structure, and relaxing or resizing it with learned potentials"}, "values": {"mean_charges_e": {"Hf": 1.02, "Ti": 0.99, "Sn": -1.68}, "mean_basin_volumes_Å3": {"Hf": 18.6, "Ti": 12.3, "Sn": 27.6}}, "ground_state": {"method": "r²SCAN", "program": "our DFT code", "energy_above_hull_meV_per_atom": 0, "magnetic_order": "none"}, "run_times": {"this_property": ["Our DFT code, r²SCAN single point with Bader charges (16 atoms, 324 k-points): 2.2 min on 4 vCPUs (Intel Xeon)."]}}